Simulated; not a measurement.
{"property": "how strain changes a point defect's energies", "host": "wurtzite ZnO", "formula": "ZnO", "defect": "Ag on a site of Zn paired with Si on a site of Zn", "symbol": "Ag_Zn–Si_Zn", "method": "Plane-wave PAW DFT, in a supercell of 300 sites with one k-point at Γ, Gaussian smearing of 0.01 eV and no symmetry, at 0 K and without vibrations, dispersion or spin–orbit coupling. Each charge starts from its own lowest site, structure and spin, which a search of many sites, rebonded shapes and random moves had found in r²SCAN and HSE06, without strain and with an older build. HSE06 relaxed the atoms to 0.005 eV/Å without strain, and to 0.01 at each strain of the series. DD-r²SCAN and r²SCAN each moved the atoms again, without strain. Each method has its own lattice and elastic constants, and its cutoff's middle is 510 eV in HSE06, 570 eV in DD-r²SCAN and 570 eV in r²SCAN. DD-r²SCAN is a dielectric-dependent global hybrid on r²SCAN, whose 23.1% of exact exchange is the inverse of r²SCAN's optical permittivity. Each relaxed cell was searched for lower electronic states, with an open shell's net spin held. A strained one starts from the unstrained structure and magnetic order, so another form may come lower under strain. Dipoles come from the stress less the perfect supercell's, averaged over the defect's own symmetry. Charged formation energies have Kumagai and Oba's correction, with r²SCAN's static permittivity and its slope in the strain. Their dipoles take the band edge's own slope, in place of the program's estimated offset.", "known_error": "Against measurements, and as a share of their mean size, HSE06 missed the volumes of 12 dopants in Si, Ge, GaAs and diamond by 20% on average, the pressure shifts of 16 levels in Si, Ge, GaAs and InP by 19%, and the traceless dipoles of 6 defects in Si and diamond by 26%, with every clear sign right. Most of those levels' shifts are largely the band's own. No other host was checked, and so no oxide or nitride.", "definitions": "Strain and stress are positive in tension. The conventional cell's a lies along x and its b in the plane of x and y, and tensors are listed as xx, yy, zz, yz, xz and xy. The elastic dipole is minus the formation energy's slope in the strain, with the atoms' chemical potentials fixed. The relaxation volume is that energy's slope in the pressure, where 1 Å³ is 6.24 meV/GPa. It's the crystal's change of volume at a fixed number of sites. An atom's listed neighbours are only its nearest, and may leave out bonds that are over about a tenth longer. A charged defect's values depend on where its electrons go, and have the Fermi level tied to the valence band's top unless they name the conduction band. Where a strain splits either edge, dipoles and slopes take its mean, while the series takes the highest valence state and the lowest conduction one. Under biaxial strain the crystal is a film on the named plane with a free face, and under uniaxial stress a bar along the named direction with free sides, both by linear elasticity. Slopes are for the printed orientation under each equivalent plane or direction. The series takes at each sign the one that lowers the energy most, as if the defect could turn. Each charge is oriented and turned by itself, so the difference of two charges' printed slopes needn't be a level's. The values hold only for the printed form and its copies under the host's symmetry. Any form on an unlike site or along an unlike bond (basal instead of along c, or the reverse) wasn't strained, though it can lie close in energy and have slopes of the other sign.", "notes": ["In HSE06 a first series tipped the charge +2 into a form that is 0.03 eV lower even without strain, and all its values are for that form."], "host_crystal": {"space_group": "P6_3mc", "a_b_c_Å": {"HSE06": [3.249, 3.249, 5.221], "DD-r²SCAN": [3.226, 3.226, 5.176], "r²SCAN": [3.236, 3.236, 5.211]}, "volume_per_atom_Å3": {"HSE06": 11.94, "DD-r²SCAN": 11.66, "r²SCAN": 11.81}, "bulk_modulus_GPa": {"HSE06": 145, "DD-r²SCAN": 158, "r²SCAN": 150}, "elastic_constants_in_HSE06_GPa": {"C11": 213, "C12": 121, "C13": 105, "C33": 219, "C44": 43, "C66": 46}, "band_gap_eV": {"HSE06": 2.52, "DD-r²SCAN": 3.41, "r²SCAN": 1.26}, "gap_under_pressure_meV_per_GPa": {"HSE06": 16.1, "DD-r²SCAN": 15.4, "r²SCAN": 10.3}, "dipole_to_add_per_unit_charge_for_the_conduction_band_in_HSE06_eV": [1.6, 1.6, 3.6, 0.0, 0.0, 0.0]}, "states": [{"charge": 2, "net_spin_μB": 1, "structure_in_HSE06": {"point_group_within_0.04_Å": "1", "in_words": "One Ag has 3 O at 2.06 to 2.15 Å, and lies 0.38 Å from a site of Zn, which in the perfect crystal has 4 neighbours at a mean 1.98 Å. One Si has 4 O at 1.63 to 1.67 Å, and lies on a site of Zn, which in the perfect crystal has 4 neighbours at a mean 1.98 Å. The host's other largest moves are O by 0.41 Å, O by 0.33 Å and O by 0.32 Å. The largest moments, in μB, are 0.43 on Ag, 0.22 on O, 0.14 on O and 0.12 on O.", "nearest_atoms_Å": ["Si 1.80 -0.09 0.07", "Ag -1.80 0.09 -0.07", "O 0.54 -0.94 -0.51", "O 1.79 1.49 -0.46", "O 1.77 -0.07 1.74", "O 3.20 -0.84 -0.45", "O -3.32 -1.21 -0.58", "O -1.42 2.06 -0.59", "O -1.53 -0.04 2.06"]}, "Bader_charges_and_volumes_in_HSE06": "Ag +0.91 e and 17.1 Å³; Si +3.28 e and 3.0 Å³; the perfect host's O -1.31 e and 13.4 Å³; the perfect host's Zn +1.31 e and 10.4 Å³", "elastic_dipole_eV": {"HSE06": [9.1, 8.8, 1.6, 0.2, -0.4, 1.7], "DD-r²SCAN": [9.2, 8.9, 1.5, 0.1, -0.3, 1.8], "r²SCAN": [9.4, 8.9, 3.2, 0.2, -0.2, 1.5]}, "relaxation_volume_Å3": {"HSE06": 7.0, "DD-r²SCAN": 6.4, "r²SCAN": 7.6}, "relaxation_volume_with_the_Fermi_level_at_the_conduction_band_Å3": {"HSE06": 12.2, "DD-r²SCAN": 11.4, "r²SCAN": 10.9}, "slopes_of_the_formation_energy": {"meV_per_%_of_biaxial_strain": {"(0 0 1)": {"HSE06": -164, "DD-r²SCAN": -166, "r²SCAN": -150}}, "meV_per_%_of_strain_under_uniaxial_stress": {"[1 0 0]": {"HSE06": -49, "DD-r²SCAN": -47, "r²SCAN": -43}, "[1 1 0]": {"HSE06": -66, "DD-r²SCAN": -67, "r²SCAN": -57}, "[0 1 0]": {"HSE06": -24, "DD-r²SCAN": -22, "r²SCAN": -18}}}}, {"charge": 1, "net_spin_μB": 0, "structure_in_HSE06": {"point_group_within_0.1_Å": "1", "in_words": "One Ag has 3 O at 2.21 to 2.28 Å and 1 O at 2.44 Å, and lies on a site of Zn, which in the perfect crystal has 4 neighbours at a mean 1.98 Å. One Si has 4 O at 1.63 to 1.67 Å, and lies on a site of Zn, which in the perfect crystal has 4 neighbours at a mean 1.98 Å. The host's other largest moves are O by 0.48 Å, O by 0.34 Å, O by 0.33 Å and O by 0.32 Å.", "nearest_atoms_Å": ["Si 1.71 0.02 -0.02", "Ag -1.71 -0.02 0.02", "O 0.49 -0.87 -0.62", "O 1.68 1.59 -0.54", "O 1.67 0.03 1.65", "O 3.11 -0.73 -0.53", "O -3.50 -1.05 -0.77", "O -1.60 0.06 2.28", "O -1.61 2.13 -0.74"]}, "Bader_charges_and_volumes_in_HSE06": "Ag +0.57 e and 18.9 Å³; Si +3.28 e and 3.0 Å³", "elastic_dipole_eV": {"HSE06": [7.4, 4.8, 4.2, 0.0, 0.2, 0.1], "DD-r²SCAN": [7.4, 4.7, 4.2, 0.0, 0.2, 0.1], "r²SCAN": [7.3, 4.7, 4.3, 0.1, 0.3, 0.1]}, "relaxation_volume_Å3": {"HSE06": 6.0, "DD-r²SCAN": 5.5, "r²SCAN": 5.8}, "relaxation_volume_with_the_Fermi_level_at_the_conduction_band_Å3": {"HSE06": 8.6, "DD-r²SCAN": 8.0, "r²SCAN": 7.4}, "slopes_of_the_formation_energy": {"meV_per_%_of_biaxial_strain": {"(0 0 1)": {"HSE06": -82, "DD-r²SCAN": -79, "r²SCAN": -76}}, "meV_per_%_of_strain_under_uniaxial_stress": {"[1 0 0]": {"HSE06": -41, "DD-r²SCAN": -41, "r²SCAN": -39}, "[1 1 0]": {"HSE06": -15, "DD-r²SCAN": -13, "r²SCAN": -12}, "[0 1 0]": {"HSE06": -13, "DD-r²SCAN": -11, "r²SCAN": -9}}}}], "levels": [{"transition": "(+2/+1)", "notes": ["In r²SCAN it lies outside the gap."], "above_the_valence_band_eV": {"HSE06": 0.44, "DD-r²SCAN": 0.79, "r²SCAN": -0.2}, "growth_of_its_distance_from_the_valence_band_meV_per_GPa": {"HSE06": -6, "DD-r²SCAN": -6, "r²SCAN": -11}, "growth_of_its_distance_from_the_conduction_band_meV_per_GPa": {"HSE06": 23, "DD-r²SCAN": 21, "r²SCAN": 21}}], "agreement_of_the_methods": "Each of the defect's volumes and slopes has 3 methods. Of the 14 that aren't close to zero, they agree on every sign, and their range is a median 13% of the largest size. They agree on the order of the charges' volumes.", "series_in_HSE06": {"hydrostatic_pressure": {"volume_change_%": [-1.5, 0.0, 1.5], "pressure_GPa": [2.25, 0.0, -2.1], "band_gap_eV": [2.559, 2.524, 2.489], "charge_+2": {"change_in_formation_energy_meV": [93, 0, -96], "the_same_at_the_conduction_band_meV": [163, 0, -166], "mean_distance_from_Ag_to_its_3_nearest_O_Å": [2.088, 2.095, 2.103], "mean_distance_from_Si_to_its_4_nearest_O_Å": [1.653, 1.657, 1.661]}, "charge_+1": {"change_in_formation_energy_meV": [79, 0, -84], "the_same_at_the_conduction_band_meV": [114, 0, -119], "mean_distance_from_Ag_to_its_4_nearest_O_Å": [2.29, 2.302, 2.316], "mean_distance_from_Si_to_its_4_nearest_O_Å": [1.652, 1.655, 1.659]}, "(+2/+1)_above_the_valence_band_eV": [0.421, 0.435, 0.447]}, "biaxial_strain_on_(0 0 1)": {"strain_%": [-2.0, -1.0, 0.0, 1.0, 2.0], "stress_GPa": [-4.88, -2.39, 0.0, 2.27, 4.43], "volume_change_per_unit_strain": 1.04, "band_gap_eV": [2.508, 2.519, 2.524, 2.523, 2.516], "rise_of_the_valence_top_beyond_its_mean_slope_meV": [2, 1, 0, 1, 3], "charge_+2": {"change_in_formation_energy_meV": [318, 162, 0, -168, -347], "the_same_at_the_conduction_band_meV": [286, 152, 0, -170, -363], "mean_distance_from_Ag_to_its_3_nearest_O_Å": [2.089, 2.092, 2.095, 2.1, 2.105], "mean_distance_from_Si_to_its_4_nearest_O_Å": [1.652, 1.654, 1.657, 1.659, 1.662]}, "charge_+1": {"change_in_formation_energy_meV": [141, 77, 0, -88, -188], "the_same_at_the_conduction_band_meV": [125, 72, 0, -89, -196], "mean_distance_from_Ag_to_its_4_nearest_O_Å": [2.283, 2.292, 2.302, 2.315, 2.329], "mean_distance_from_Si_to_its_4_nearest_O_Å": [1.65, 1.653, 1.655, 1.658, 1.661]}, "(+2/+1)_above_the_valence_band_eV": [0.258, 0.35, 0.435, 0.515, 0.594]}, "uniaxial_stress_along_[1 0 0]_unless_another_is_named": {"strain_%": [-1.0, 0.0, 1.0], "stress_GPa": [-1.33, 0.0, 1.3], "volume_change_per_unit_strain": 0.29, "band_gap_eV": [2.506, 2.524, 2.507], "rise_of_the_valence_top_beyond_its_mean_slope_meV": [17, 0, 16], "charge_+2": {"direction": ["[0 1 0]", null, "[1 1 0]"], "change_in_formation_energy_meV": [58, 0, -34], "the_same_at_the_conduction_band_meV": [22, 0, -68], "mean_distance_from_Ag_to_its_3_nearest_O_Å": [2.094, 2.095, 2.096], "mean_distance_from_Si_to_its_4_nearest_O_Å": [1.656, 1.657, 1.658]}, "charge_+1": {"direction": ["[0 1 0]", null, "[1 0 0]"], "change_in_formation_energy_meV": [28, 0, -27], "the_same_at_the_conduction_band_meV": [10, 0, -44], "mean_distance_from_Ag_to_its_4_nearest_O_Å": [2.3, 2.302, 2.306], "mean_distance_from_Si_to_its_4_nearest_O_Å": [1.655, 1.655, 1.656]}, "(+2/+1)_above_the_valence_band_eV": [0.406, 0.435, 0.442]}}, "run_times": ["HSE06 relaxation and search for lower states of the perfect supercell, in the DFT code (300 atoms): 42 s on one H200.", "HSE06 relaxation and search for lower states, in the DFT code, 3 runs (300 atoms): 59 to 68 s each on one H100.", "HSE06 relaxations and searches for lower states under strain of the perfect supercell, in the DFT code, 5 runs (300 atoms): 83 to 149 s each on one H200.", "HSE06 relaxations and searches for lower states under strain, in the DFT code, 3 runs (300 atoms): 397 to 487 s each on one H100.", "DD-r²SCAN relaxation and search for lower states of the perfect supercell, in the DFT code (300 atoms): 66 s on one H200.", "DD-r²SCAN relaxation and search for lower states, in the DFT code, 2 runs (300 atoms): 79 to 95 s each on one H100.", "r²SCAN relaxation and search for lower states of the perfect supercell, in the DFT code (300 atoms): 86 s on 32 vCPUs (AMD EPYC).", "r²SCAN relaxation and search for lower states, in the DFT code, 2 runs (300 atoms): 255 to 464 s each on 32 vCPUs (AMD EPYC 9755, Intel Xeon 6975P-C)."]}